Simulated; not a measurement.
{"formula": "Fe3Rh4Zn", "space_group": "R-3m", "property": "magnetic ground state among collinear orders", "method": {"name": "r²SCAN", "program": "dft", "known_error": "On metals of V to Ni other than oxides and halides in our tests, it told rightly whether a magnet has a net moment or is an antiferromagnet in 82 of 96, made strong magnets' net moments 14% too large on average, and gave moments to 13 of 22 that have no magnetic order."}, "notes": ["The moments are spins alone, and a site's is that within a sphere whose radius is about 0.4 of its atom's shortest bond.", "A label such as Fe1 counts that element's sites, in the structure's order.", "Moments that are too large can reverse the polarisation's sign, as they do in iron.", "In our tests r²SCAN made most magnetic metals' net moments too large, a few by over half. A weak moment can be several times too large, and even a large one may not be real."], "caution": "Some of these results are doubtful; see the notes after them.", "structure": {"cell": {"a": 4.228, "c": 20.768}, "sites": [["Fe", "3a", 0, 0, 0], ["Fe", "6c", 0, 0, 0.2481], ["Rh", "6c", 0, 0, 0.123], ["Rh", "6c", 0, 0, 0.3729], ["Zn", "3b", 0, 0, 0.5]], "relaxed_in": "r²SCAN", "starting_structure": "a guess, made by putting other elements into another crystal's structure, and relaxing or resizing it with learned potentials"}, "values": {"magnetic_order": "ferromagnetic", "kind_of_order_is_decided_in_this_method": true, "net_moment_μB_per_formula_unit": 13.73, "magnetisation_T": 1.49, "site_moments_μB": {"Fe1": 3.49, "Fe2": 3.45, "Rh1": 0.88, "Rh2": 1.0, "Zn": -0.03}, "spin_polarisation_at_fermi_level_percent": -51, "list_of_orders": [{"order": "parallel spins", "energy_meV_per_magnetic_atom": 0}, {"order": "spins opposed in all of the Fe1–Fe2 pairs at 3.02 Å and none of the Fe2–Fe2 pairs at 4.17 Å", "energy_meV_per_magnetic_atom": 132}, {"order": "spins opposed in 1/6 of the Fe1–Fe2 pairs at 3.02 Å and 1/3 of the Fe2–Fe2 pairs at 4.17 Å", "energy_meV_per_magnetic_atom": 133}]}, "ground_state": {"method": "r²SCAN", "program": "dft", "energy_above_hull_meV_per_atom": 0}, "notes_on_the_results": {"notes": ["By their coarse meshes of k-points, the list's energies can be several meV off.", "The polarisation is averaged over about 0.1 eV, and is negative since it favours the minority spin.", "This is the lowest state found from 13 collinear starts. The list's distances and energies, per Fe, are from rougher runs with fewer k-points, on the structure relaxed from parallel spins. With the two compared states relaxed and with the full k-points, the best other state lies 118 meV per Fe higher. The list leaves out further states, from +134 up.", "It isn't a half-metal: the minority spin has a gap of 0.24 eV, but the Fermi level lies 0.10 eV above it.", "The ground state leaves out spin–orbit coupling, which is strong on Rh, and can change or remove the moments, and with them the order and any gap."]}}